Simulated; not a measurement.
{"formula": "K2SnTe3O12", "space_group": "R-3m", "property": "band gap", "method": {"name": "HSE06, without phonons or spin–orbit coupling, but for the values that name the coupling", "program": "dft", "known_error": "In our tests on 31 oxides and halides of Zn, Cd, Ga, In, Ge, Sn or Sb, HSE06's gap was nearly always narrower than the measured one, by 0.55 eV on average."}, "notes": ["HSE06's band edges were sought on its k-mesh, at points where the ground state's bands lie at or near their edges, and where its own levels pointed to a narrower gap. So a place that symmetry doesn't fix is usually taken from those bands, and is only rough.", "The change that spin–orbit coupling makes to the gap is from HSE06 made self-consistent with it.", "Coordinates of k are in the reciprocal axes of the conventional cell."], "values": {"band_gap_eV": 2.87, "gap_type": "indirect", "valence_top_at": "near k = (0.28, 0, 1.28)", "conduction_bottom_at": "Γ", "least_direct_gap_eV": 3.08, "least_direct_gap_at": "Γ", "band_gap_with_spin_orbit_eV": 2.88, "least_direct_gap_with_spin_orbit_eV": 3.09}, "structure": {"cell": {"a": 7.216, "c": 17.542}, "sites": [["K", "6c", 0, 0, 0.3702], ["Sn", "3a", 0, 0, 0], ["Te", "9d", 0.5, 0, 0.5], ["O", "18h", 0.1316, 0.8684, 0.1878], ["O", "18h", 0.1386, 0.8614, 0.9384]], "relaxed_in": "r²SCAN", "starting_structure": "a guess, made by putting other elements into another crystal's structure, and relaxing or resizing it with learned potentials"}, "ground_state": {"method": "r²SCAN", "program": "dft", "energy_above_hull_meV_per_atom": 0, "band_gap_eV": 1.82, "band_gap_with_spin_orbit_eV": 1.83, "magnetic_order": "none"}, "run_times": {"this_property": ["HSE06 single point with band energies, 2 runs (18 atoms): 26 s (16 k-points, bands at 1 k-point) and 55 s (50 k-points, bands at 3 k-points) on 16 vCPUs (Intel Xeon).", "HSE06+SOC single point with band energies (18 atoms, 16 k-points, bands at 1 k-point): 2.2 min on 16 vCPUs (Intel Xeon).", "Together these used 57 vCPU-minutes."]}}